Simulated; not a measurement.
{"formula": "FrRbSeO3", "space_group": "P-3m1", "property": "Bader charges", "method": {"name": "r²SCAN, with Bader's analysis of the density", "program": "our DFT code", "known_error": "In our tests on over 100 crystals, our DFT code's and VASP's mean charges of an element differed by 0.01 e in the median, and by about 0.3 e at most, in perchlorates, where our DFT code's match a calculation with all the electrons."}, "notes": ["A Bader charge is not an oxidation state: in a salt it's usually smaller, and in an alloy it also counts how the atoms share the space.", "Our own script averages the atoms' charges, and gives any maximum of the density on a bond between two like atoms of a non-metal or metalloid to those atoms.", "The values leave out spin–orbit coupling.", "The remaining notes are on the crystal's structure and ground state.", "Nearly all the compounds of Fr from which the hull is built are copies of like elements' compounds, so a missing competing phase is likelier than usual.", "The gap in r²SCAN is typically 20 to 30% too narrow, by our tests."], "values": {"mean_charges_e": {"Fr": 0.87, "Rb": 0.88, "Se": 1.92, "O": -1.22}, "mean_basin_volumes_Å3": {"Fr": 39.4, "Rb": 26.2, "Se": 20.4, "O": 18.0}}, "structure": {"cell": {"a": 6.483, "c": 7.696}, "sites": [["Fr", "2d", "1/3", "2/3", 0.158], ["Rb", "1a", 0, 0, 0], ["Rb", "1b", 0, 0, 0.5], ["Se", "2d", "1/3", "2/3", 0.6719], ["O", "6i", 0.1959, 0.8041, 0.7643]], "relaxed_in": "r²SCAN", "starting_structure": "a guess, made by putting other elements into another crystal's structure, with its cell estimated from like compounds, by learned potentials and a fit to DFT's volumes"}, "ground_state": {"method": "r²SCAN", "program": "our DFT code", "energy_above_hull_meV_per_atom": 0, "magnetic_order": "none"}, "run_times": {"this_property": ["Our DFT code, r²SCAN single point with Bader charges (12 atoms, 144 k-points): 11 s on 4 vCPUs (AMD EPYC)."]}}